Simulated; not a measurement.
{"property": "nucleation of a metal on a surface: a small cluster, flat against heaped", "metal": "Ir", "atoms": 5, "substrate": "Ru(0001)", "series": ["Ir clusters on Ru(0001), by the number of atoms", "Clusters of 5 atoms on Ru(0001), by the metal", "Clusters of 5 Ir atoms, by the substrate"], "slab": "The slab was cut from the bulk crystal, and its lowest 32 atoms are held. Its cell has 64 atoms.", "method": "Plane-wave PAW DFT, with a dipole correction, a 3×3 k-mesh and 0.15 eV of Gaussian smearing, from which the energies are extrapolated to none. r²SCAN+rVV10 (cutoff 570 eV) chose the structures. RPBE (420 eV) and PBEsol (420 eV) relaxed those again wherever they give a value, with no wider search. Each of these has its own lattice constant, with r²SCAN+rVV10's c/a. In the DFT code each final energy had a search for lower electronic states with collinear spins, which doesn't try every magnetic order. There is no spin–orbit, zero-point or thermal term, and no vibrations were calculated. The free atom is in each method's lowest state, which needn't be the real atom's.", "search": "The learned potentials PET-MAD-S v1.6.0 and PET-OMat-S v1.0.0 (with D3) relaxed 200 random, grown and altered starts, and any that split or came within 4.3 Å of its periodic image was dropped. r²SCAN+rVV10 at 450 eV on a 2×2 k-mesh shifted off Γ began to relax 15 of their low structures, and went on with 5, of which 2 had the full settings. A potential also chose some of the relaxations' steps, but every structure here ends on DFT's own forces (at most 0.06 eV/Å, or 0.08 in the other relaxed methods).", "definitions": "A cluster is heaped if an atom sits on top of others, or stands over 1.2 Å above one and clearly further from the slab, so an upright one counts. Any other is called flat, and can be tilted, puckered or even three-dimensional. Either may be a saddle. One under which a bond of the slab has parted counts apart, as reacted. Reactions, alloying and defects weren't searched for. But for their difference, the energies are of the lower of flat and heaped, and a positive binding is a gain.", "known_errors": "This method missed our own marks against measurements. In r²SCAN+rVV10, dimers' binding on metals had a median error of 47% (0.09 eV; always guessing the measured median gives 34%), too strong in 6 of 14, with the right sign in 10 of 11 changes over 0.1 eV. Lone atoms' binding, nearly all on metals, had a median error of 26% (0.53 eV; always guessing the measured median gives 15%), too strong in 21 of 26, with the right sign in 48 of 62 changes over 0.1 eV. Whether the flat cluster of six is the lower gave the observed wetting in 50 of 59 pairs, and wrongly said 'wets' in 9 and 'does not wet' in 0, while guessing that metals alone are wetted gets 50. No nitride, silica or passivated face was among these. A search of twice the effort from another seed, on 25 random pairs of this sort, ended over 0.1 eV lower for 8 of 129 structures and as much higher for 1 (by at most 1.2 eV, or 11% of that one's binding against free atoms). It found 6 forms that the first hadn't, and missed 3. With a denser mesh (and a metal one layer thicker) or a wider sheet, the binding per atom of 12 clusters of four against free atoms moved by at most 0.09 eV (2%). Heaped less flat moved by at most 0.11 eV (10% of its mean size), but for one case whose new search missed the lowest heap, by 2.0 eV.", "doubts": ["Some of these results are doubtful; see the notes after them."], "energies_eV": {"heaped less flat, for the whole cluster (positive if flat is lower)": {"r²SCAN+rVV10": 1.45, "RPBE": 1.05, "PBEsol": 1.51}, "binding per atom, against lone adatoms": {"r²SCAN+rVV10": 0.56, "RPBE": 0.43, "PBEsol": 0.63}, "binding of the last atom, against a lone adatom": {"r²SCAN+rVV10": 1.01, "RPBE": 0.76, "PBEsol": 1.16}, "energy per atom over the bulk metal": {"r²SCAN+rVV10": 0.88, "RPBE": 0.67, "PBEsol": 0.87}, "binding per atom, against free atoms": {"r²SCAN+rVV10": 6.7, "RPBE": 5.86, "PBEsol": 7.51}, "binding against two clusters, of 3 and 2 atoms": {"r²SCAN+rVV10": 1.3, "RPBE": 0.96, "PBEsol": 1.48}}, "agreement_on_the_sign": {"heaped less flat, for the whole cluster (positive if flat is lower)": "all 3 methods agree", "binding per atom, against lone adatoms": "all 3 methods agree"}, "structures_in_r²SCAN+rVV10": {"surface_cell_ang": [[10.79, 0.0], [5.39, 9.34]], "flat": {"shape": "planar", "raised_atoms": 0, "distances_between_neighbours_ang": [2.58, 2.59, 2.59, 2.6, 2.6, 2.62, 2.63], "each_atom's_nearest_in_the_slab_ang": ["Ru 2.53, Ru 2.56, Ru 2.56", "Ru 2.55, Ru 2.56, Ru 2.56", "Ru 2.48, Ru 2.50, Ru 2.57", "Ru 2.53, Ru 2.56, Ru 2.56", "Ru 2.48, Ru 2.50, Ru 2.57"], "heights_over_the_clean_slab's_highest_atom_but_H_ang": [2.03, 2.04, 1.96, 2.03, 1.96], "largest_move_of_a_slab_atom_but_H_ang": 0.12, "bader_charge_e": -1.08, "atoms'_Hirshfeld_moments_muB": [0.3, 0.3, 0.2, 0.3, 0.2], "moment_of_the_cell_muB": 1.6, "work_function_eV": 4.89, "binding_within_the_cluster_lifted_off_and_frozen_eV": 16.09, "binding_of_that_frozen_cluster_to_the_slab_eV": 17.39, "distance_to_its_periodic_image_ang": 5.6, "atoms_from_its_middle_ang": ["Ir 1.81 0.44 0.03", "Ir -0.81 0.47 0.03", "Ir 0.53 2.69 -0.04", "Ir 0.53 -1.79 0.03", "Ir -2.06 -1.81 -0.04"], "nearest_slab_atoms_ang": ["Ru -0.79 -2.73 -1.96", "Ru 1.97 2.05 -1.96", "Ru -2.26 -0.21 -1.96", "Ru -0.95 2.07 -1.96", "Ru 0.51 -0.30 -2.02", "Ru 3.24 -0.32 -1.96", "Ru 1.90 -2.65 -1.96", "Ru -3.58 -2.66 -1.93", "Ru 0.52 4.43 -1.93"]}, "heaped": {"shape": "three-dimensional", "raised_atoms": 1, "distances_between_neighbours_ang": [2.45, 2.45, 2.46, 2.47, 2.67, 2.73, 2.83], "each_atom's_nearest_in_the_slab_ang": ["Ru 2.38, Ru 2.49, Ru 2.56", "Ru 2.45, Ru 2.50, Ru 2.53", "Ru 2.53, Ru 2.62, Ru 2.65", "Ru 2.47, Ru 2.48, Ru 2.52", "Ru 3.90"], "heights_over_the_clean_slab's_highest_atom_but_H_ang": [1.88, 1.9, 2.08, 1.9, 3.84], "largest_move_of_a_slab_atom_but_H_ang": 0.18, "bader_charge_e": -0.98, "atoms'_Hirshfeld_moments_muB": [0.0, 0.0, 0.0, 0.0, 0.0], "moment_of_the_cell_muB": 0.0, "work_function_eV": 4.58, "binding_within_the_cluster_lifted_off_and_frozen_eV": 15.04, "binding_of_that_frozen_cluster_to_the_slab_eV": 17.0, "distance_to_its_periodic_image_ang": 5.5, "atoms_from_its_middle_ang": ["Ir -2.23 2.32 -0.44", "Ir 1.91 0.15 -0.42", "Ir -0.81 0.33 -0.24", "Ir 0.54 -2.15 -0.42", "Ir 0.59 -0.65 1.52"], "nearest_slab_atoms_ang": ["Ru -3.65 1.66 -2.24", "Ru 3.32 -0.63 -2.26", "Ru -0.88 -2.98 -2.26", "Ru 1.98 -3.01 -2.24", "Ru -0.72 1.74 -2.34", "Ru 1.89 1.82 -2.27", "Ru 0.48 -0.57 -2.38", "Ru -2.14 4.14 -2.24", "Ru -2.19 -0.60 -2.27"]}}, "lone_adatom": {"binding_against_the_free_atom_eV": {"r²SCAN+rVV10": 6.13, "RPBE": 5.43, "PBEsol": 6.87}, "in_r²SCAN+rVV10": {"each_atom's_nearest_in_the_slab_ang": ["Ru 2.41, Ru 2.41, Ru 2.41"], "heights_over_the_clean_slab's_highest_atom_but_H_ang": [1.76], "largest_move_of_a_slab_atom_but_H_ang": 0.17, "bader_charge_e": -0.35, "atoms'_Hirshfeld_moments_muB": [0.0], "moment_of_the_cell_muB": 0.0, "work_function_eV": 4.85}}, "free_atom's_unpaired_electrons": {"r²SCAN+rVV10": 3.0, "RPBE": 3.0, "PBEsol": 3.0}, "bulk_metal_cohesive_energy_eV": {"r²SCAN+rVV10": 7.58, "RPBE": 6.53, "PBEsol": 8.38}, "clean_slab_in_r²SCAN+rVV10": {"work_function_eV": 5.15}, "other_runs": "Those of the lone adatom, the clean slab and the other references are in this pair's record of two atoms, and each smaller cluster's in its own.", "notes_on_the_results": {"doubts": ["With 4 and 5 Ir a learned potential gave a lower structure that came too near its periodic image, such as an endless chain, so a larger cell may hold a lower and longer shape."]}, "run_times": ["search for a cluster's structures on the learned potential PET-MAD-S v1.6.0 (69 atoms): 385 s on 8 vCPUs (AMD EPYC).", "search for a cluster's structures on the learned potential PET-OMat-S v1.0.0 (69 atoms): 175 s on 8 vCPUs (AMD EPYC).", "r²SCAN+rVV10 points of a first look at a cluster (first steps chosen on PET-MAD-S v1.6.0, corrected to them), in the DFT code, 12 runs (69 atoms): 302 to 770 s each on 8 vCPUs (AMD EPYC, Intel Xeon).", "r²SCAN+rVV10 points of a first look at a cluster (first steps chosen on PET-OMat-S v1.0.0, corrected to them), in the DFT code, 3 runs (69 atoms): 304 to 486 s each on 8 vCPUs (AMD EPYC, Intel Xeon).", "r²SCAN+rVV10 points that relax a cluster (first steps chosen on PET-OMat-S v1.0.0, corrected to them), in the DFT code (69 atoms): 793 s on 8 vCPUs (AMD EPYC).", "r²SCAN+rVV10 points that relax a cluster, with the search for lower states (first steps chosen on PET-MAD-S v1.6.0, corrected to them), in the DFT code, 2 runs (69 atoms): 1,845 to 2,512 s each on 16 vCPUs (AMD EPYC).", "RPBE points that relax a cluster, with the search for lower states (first steps chosen on PET-MAD-S v1.6.0, corrected to them), in the DFT code, 2 runs (69 atoms): 339 to 577 s each on 16 vCPUs (AMD EPYC).", "PBEsol points that relax a cluster, with the search for lower states (first steps chosen on PET-MAD-S v1.6.0, corrected to them), in the DFT code, 2 runs (69 atoms): 346 to 393 s each on 16 vCPUs (AMD EPYC).", "r²SCAN+rVV10 single points of a cluster lifted off its slab, with the search for lower states, in the DFT code, 2 runs (5 atoms): 516 to 1,318 s each on 8 vCPUs (AMD EPYC)."]}